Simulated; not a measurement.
{"series": "Diffusion of Ir along grain boundaries of Rh (fcc)", "what_changes": "the boundary", "about": "These values are gathered from the members' own records, and the series may have further members that aren't given here. A pair of members is compared in the methods that have both. The methods disagree on it if two put it in opposite orders, each by more than any stated margin, and it's otherwise too close to tell if one is within that margin. Signs are counted likewise. A percentage is null where the mean size is within the margin. Agreement between methods doesn't show that they're right.", "quantities": [{"quantity": "activation energy in the easiest direction, in eV", "methods_and_checks": ["r²SCAN forms and saddles in the DFT code, from a learned potential's search, with the other methods as single points on those structures, scaled to their own lattices. They're at 0 K, with one defect in a small periodic cell. Each activation energy counts from the lowest state in its own cell, so a boundary that binds the mover can have a higher one than the crystal and still carry more. H, B, C, N and O were made to travel only as interstitials. This sort missed its lab check, of activation energies in metals. Differences between guests in one metal were off by 0.41 eV, or 148% of their measured size. Differences between metals' self-diffusion were off by 0.50 eV, or 54% of their measured size. Most guests' measurements are of the triple product, which includes segregation, and were compared with the route's top over the guest in the perfect crystal. The median of three of our higher-energy boundaries stood for a polycrystal. Each was taken in its easiest direction, though a real polycrystal needs the harder ones too."], "members": [{"member": "Σ11 (113)[1-10] symmetric tilt boundary", "r²SCAN": 2.58, "PBEsol": 2.82, "RPBE": 2.39}, {"member": "Σ5 (210)[001] symmetric tilt boundary", "note": "For Ir as an interstitial, or on a site beside an interstitial Rh atom, at the boundary: at its highest point along [001] the two sides have sheared by 0.4 Å, which one defect couldn't do to a wide boundary, so that barrier may depend on the cell's width.", "r²SCAN": 2.22, "PBEsol": 2.38, "RPBE": 2.01}, {"member": "Σ5 (310)[001] symmetric tilt boundary", "r²SCAN": 1.54, "PBEsol": 1.62, "RPBE": 1.36}], "agreement": {"margin": 0.05, "all methods": {"on_each_member's_sign": {"agree": 3, "disagree": 0}, "on_each_pair's_order": {"agree": 3, "disagree": 0}}, "PBEsol against r²SCAN": {"on_each_member's_sign": {"agree": 3, "disagree": 0}, "on_each_pair's_order": {"agree": 3, "disagree": 0}, "mean_difference": 0.16, "mean_absolute_difference_as_percent_of_the_mean_size": 7.6, "mean_absolute_difference_in_changes_between_members_as_percent_of_their_mean_size": 15.4}, "RPBE against r²SCAN": {"on_each_member's_sign": {"agree": 3, "disagree": 0}, "on_each_pair's_order": {"agree": 3, "disagree": 0}, "mean_difference": -0.193, "mean_absolute_difference_as_percent_of_the_mean_size": 9.1, "mean_absolute_difference_in_changes_between_members_as_percent_of_their_mean_size": 2.9}}}, {"quantity": "segregation energy of the lowest state, in eV (negative where it's bound)", "methods_and_checks": ["r²SCAN forms and saddles in the DFT code, from a learned potential's search, with the other methods as single points on those structures, scaled to their own lattices. They're at 0 K, with one defect in a small periodic cell. Each activation energy counts from the lowest state in its own cell, so a boundary that binds the mover can have a higher one than the crystal and still carry more. H, B, C, N and O were made to travel only as interstitials. This sort missed its lab check, of activation energies in metals. Differences between guests in one metal were off by 0.41 eV, or 148% of their measured size. Differences between metals' self-diffusion were off by 0.50 eV, or 54% of their measured size. Most guests' measurements are of the triple product, which includes segregation, and were compared with the route's top over the guest in the perfect crystal. The median of three of our higher-energy boundaries stood for a polycrystal. Each was taken in its easiest direction, though a real polycrystal needs the harder ones too."], "members": [{"member": "Σ11 (113)[1-10] symmetric tilt boundary", "r²SCAN": -0.01, "PBEsol": -0.01, "RPBE": -0.01}, {"member": "Σ5 (210)[001] symmetric tilt boundary", "note": "For Ir as an interstitial, or on a site beside an interstitial Rh atom, at the boundary: at its highest point along [001] the two sides have sheared by 0.4 Å, which one defect couldn't do to a wide boundary, so that barrier may depend on the cell's width.", "r²SCAN": -0.04, "PBEsol": -0.02, "RPBE": -0.03}, {"member": "Σ5 (310)[001] symmetric tilt boundary", "r²SCAN": -0.05, "PBEsol": -0.05, "RPBE": -0.04}], "agreement": {"margin": 0.05, "all methods": {"on_each_member's_sign": {"agree": 0, "disagree": 0, "too_close_to_tell": 3}, "on_each_pair's_order": {"agree": 0, "disagree": 0, "too_close_to_tell": 3}}, "PBEsol against r²SCAN": {"on_each_member's_sign": {"agree": 0, "disagree": 0, "too_close_to_tell": 3}, "on_each_pair's_order": {"agree": 0, "disagree": 0, "too_close_to_tell": 3}, "mean_difference": 0.00667, "mean_absolute_difference_as_percent_of_the_mean_size": null, "mean_absolute_difference_in_changes_between_members_as_percent_of_their_mean_size": null}, "RPBE against r²SCAN": {"on_each_member's_sign": {"agree": 0, "disagree": 0, "too_close_to_tell": 3}, "on_each_pair's_order": {"agree": 0, "disagree": 0, "too_close_to_tell": 3}, "mean_difference": 0.00667, "mean_absolute_difference_as_percent_of_the_mean_size": null, "mean_absolute_difference_in_changes_between_members_as_percent_of_their_mean_size": null}}}, {"quantity": "activation energy in the easiest direction less the perfect crystal's, in eV", "methods_and_checks": ["r²SCAN forms and saddles in the DFT code, from a learned potential's search, with the other methods as single points on those structures, scaled to their own lattices. They're at 0 K, with one defect in a small periodic cell. Each activation energy counts from the lowest state in its own cell, so a boundary that binds the mover can have a higher one than the crystal and still carry more. H, B, C, N and O were made to travel only as interstitials. This sort missed its lab check, of activation energies in metals. Differences between guests in one metal were off by 0.41 eV, or 148% of their measured size. Differences between metals' self-diffusion were off by 0.50 eV, or 54% of their measured size. Most guests' measurements are of the triple product, which includes segregation, and were compared with the route's top over the guest in the perfect crystal. The median of three of our higher-energy boundaries stood for a polycrystal. Each was taken in its easiest direction, though a real polycrystal needs the harder ones too."], "members": [{"member": "Σ11 (113)[1-10] symmetric tilt boundary", "r²SCAN": -1.49, "PBEsol": -1.62, "RPBE": -1.39}, {"member": "Σ5 (210)[001] symmetric tilt boundary", "note": "For Ir as an interstitial, or on a site beside an interstitial Rh atom, at the boundary: at its highest point along [001] the two sides have sheared by 0.4 Å, which one defect couldn't do to a wide boundary, so that barrier may depend on the cell's width.", "r²SCAN": -1.85, "PBEsol": -2.07, "RPBE": -1.78}, {"member": "Σ5 (310)[001] symmetric tilt boundary", "r²SCAN": -2.53, "PBEsol": -2.82, "RPBE": -2.42}], "agreement": {"margin": 0.05, "all methods": {"on_each_member's_sign": {"agree": 3, "disagree": 0}, "on_each_pair's_order": {"agree": 3, "disagree": 0}}, "PBEsol against r²SCAN": {"on_each_member's_sign": {"agree": 3, "disagree": 0}, "on_each_pair's_order": {"agree": 3, "disagree": 0}, "mean_difference": -0.213, "mean_absolute_difference_as_percent_of_the_mean_size": 10.9, "mean_absolute_difference_in_changes_between_members_as_percent_of_their_mean_size": 15.4}, "RPBE against r²SCAN": {"on_each_member's_sign": {"agree": 3, "disagree": 0}, "on_each_pair's_order": {"agree": 3, "disagree": 0}, "mean_difference": 0.0933, "mean_absolute_difference_as_percent_of_the_mean_size": 4.8, "mean_absolute_difference_in_changes_between_members_as_percent_of_their_mean_size": 3.8}}}, {"quantity": "activation energy of that mover's dilute flux in the easiest direction less the perfect crystal's, in eV (with the segregation energy counted)", "methods_and_checks": ["r²SCAN forms and saddles in the DFT code, from a learned potential's search, with the other methods as single points on those structures, scaled to their own lattices. They're at 0 K, with one defect in a small periodic cell. Each activation energy counts from the lowest state in its own cell, so a boundary that binds the mover can have a higher one than the crystal and still carry more. H, B, C, N and O were made to travel only as interstitials. This sort missed its lab check, of activation energies in metals. Differences between guests in one metal were off by 0.41 eV, or 148% of their measured size. Differences between metals' self-diffusion were off by 0.50 eV, or 54% of their measured size. Most guests' measurements are of the triple product, which includes segregation, and were compared with the route's top over the guest in the perfect crystal. The median of three of our higher-energy boundaries stood for a polycrystal. Each was taken in its easiest direction, though a real polycrystal needs the harder ones too."], "members": [{"member": "Σ11 (113)[1-10] symmetric tilt boundary", "r²SCAN": -1.5, "PBEsol": -1.63, "RPBE": -1.4}, {"member": "Σ5 (210)[001] symmetric tilt boundary", "note": "For Ir as an interstitial, or on a site beside an interstitial Rh atom, at the boundary: at its highest point along [001] the two sides have sheared by 0.4 Å, which one defect couldn't do to a wide boundary, so that barrier may depend on the cell's width.", "r²SCAN": -1.88, "PBEsol": -2.09, "RPBE": -1.81}, {"member": "Σ5 (310)[001] symmetric tilt boundary", "r²SCAN": -2.57, "PBEsol": -2.87, "RPBE": -2.46}], "agreement": {"margin": 0.05, "all methods": {"on_each_member's_sign": {"agree": 3, "disagree": 0}, "on_each_pair's_order": {"agree": 3, "disagree": 0}}, "PBEsol against r²SCAN": {"on_each_member's_sign": {"agree": 3, "disagree": 0}, "on_each_pair's_order": {"agree": 3, "disagree": 0}, "mean_difference": -0.213, "mean_absolute_difference_as_percent_of_the_mean_size": 10.8, "mean_absolute_difference_in_changes_between_members_as_percent_of_their_mean_size": 15.9}, "RPBE against r²SCAN": {"on_each_member's_sign": {"agree": 3, "disagree": 0}, "on_each_pair's_order": {"agree": 3, "disagree": 0}, "mean_difference": 0.0933, "mean_absolute_difference_as_percent_of_the_mean_size": 4.7, "mean_absolute_difference_in_changes_between_members_as_percent_of_their_mean_size": 3.7}}}]}